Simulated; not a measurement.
{"subject": "The ideal tensile strength of the Σ9 (221)[1-10] symmetric tilt boundary of Cu (fcc), with S in place of Cu", "series": ["Tensile strength of the Σ9 (221)[1-10] symmetric tilt boundary of Cu (fcc) with guests, at 2.6 atoms per nm²", "Tensile strength of grain boundaries of Cu (fcc) with S"], "method": "Plane-wave PAW DFT in VASP 6.6.1 (our patched build, which its runs name), at 0 K, without vibrations or spin–orbit coupling. A periodic bicrystal is stretched along its boundaries' normal, with its width held at the bulk's and no shear strain, and its atoms are relaxed at each step. The strength is the highest normal stress on that path. r²SCAN, PBEsol and RPBE each have a path of their own, on their own lattice and with their own random shaking. The cell is too small for a crack or a dislocation to start locally, so this is an ideal strength, far above a real one. The cell has 80 sites, is 5.1 Å across at its narrowest, and has two equivalent boundaries about 12 Å apart. Their starting form was proposed by a search on potentials, relaxed by DFT in our DFT code, and scaled to VASP's lattice. Strains count from that clean cell's height. Each boundary has one S atom for every 0.39 nm², started at the site that was lowest for it in a wider cell, though another may be lower at this coverage. Whether so much would gather there isn't tested. A large guest's path starts compressed, and that of a small one on a site may start stretched. The clean boundary is pulled in the same cell, which may be wider than its smallest repeat, and so weaker. The steps are of 3% strain, until the stress has fallen by a fifth, or for three steps after its highest. A bicrystal goes on past such a fall while it has slid more than it has opened, and for up to six steps after its highest while its stress is rising again. Two more, of 1.5% and 0.75%, then start from the highest point so far, and from any earlier peak that it fell a fifth from. Each step's start is shaken by 0.02 Å, and relaxed without symmetry, by an optimiser of ours, to 0.008 eV/Å, or until its stress is 30% under the highest. So a stress that is marked as not fully relaxed shows only where we stopped, and might have fallen to nothing. No test for saddles follows, and the highest point usually lies slightly past an instability. The datasets are Cu and S, the cutoff is 450 eV, and the Gaussian smearing is 0.15 eV. The bicrystal's mesh is 6×4×1. Stresses are corrected for the basis's own (Pulay) stress, which was found from the bulk's energies, and is +0.9 GPa in r²SCAN. The k-points that are listed for the lattice's runs are counted before the crystal's symmetry reduced them. The paths have no spin.", "known_errors": "In our tests, other shaking and a finer k-mesh changed 15 strengths of six boundaries by a median 2%, but one by over 10% (Cu with Bi), and moved Cu's stresses before the peak by up to 9% of its strength, and Al's by about 5%. Merely rerunning an Ir boundary that rearranges changed its strength by up to 12%. Doubling the cell's narrow side lowered the strength of Mo's Σ5 (310) by 11%, and made the Σ3 (111) of Mo and W give way sooner too, but didn't change that of NiAl's Σ5 (310). A second code, our DFT code, with the unstretched cell's height and shear relaxed, gave seven r²SCAN strengths from 5% lower to 0.5% higher. ", "lab_check": "This sort passed its lab check, of the sign of a guest's effect in metals, but with no margin. By the median of two or three boundaries, r²SCAN had the right sign for 36 of 37 pairs of guest and metal that mechanical tests find embrittled, and for 4 of 6 that they find strengthened. Three of those six changes are within 2% of zero, and it wrongly has Th weaken Ir by about 30%. Two more pairs had too few values. Most of the measurements are loose, and the strengths' sizes are unchecked.", "doubts": ["Some of these results are doubtful; see the notes after them."], "the_clean_boundary": {"strain_percent_and_stress_GPa": {"r²SCAN": [[0.0, -0.2], [3.0, 5.7], [6.0, 10.1], [9.0, 13.5], [10.5, 14.8], [11.25, 15.4], [12.0, 12.2], [15.0, 13.1], [18.0, 12.0, "not fully relaxed"]], "PBEsol": [[0.0, 0.0], [3.0, 6.1], [6.0, 10.5], [9.0, 14.0], [12.0, 16.6], [12.75, 12.5], [13.5, 12.8], [15.0, 13.8], [18.0, 12.2], [21.0, 11.0, "not fully relaxed"]], "RPBE": [[0.0, -0.2], [3.0, 4.2], [6.0, 7.5], [9.0, 10.1], [12.0, 11.9], [12.75, 8.9], [13.5, 9.0], [15.0, 9.7], [18.0, 8.2, "not fully relaxed"], [21.0, 8.1, "not fully relaxed"]]}, "strength_GPa": {"r²SCAN": 15.4, "PBEsol": 16.6, "RPBE": 11.9}, "r²SCAN_at_the_highest_stress": {"mean_sideways_stress_GPa": 8.6, "shear_stress_on_the_plane_GPa": 0.0}, "r²SCAN_structures": {"most_stretched_bond": {"atoms": "Cu–Cu", "length_A": {"at_0_percent": 2.45, "at_the_highest_stress": 2.84}, "its_nearer_atom_from_a_boundary_A": 0.5}, "roomiest_hole": {"at_0_percent": {"radius_to_the_nearest_nucleus_A": 1.9, "that_atom's_first_distance_from_a_boundary_A": 1}, "at_the_highest_stress": {"radius_to_the_nearest_nucleus_A": 2.2, "that_atom's_first_distance_from_a_boundary_A": 1}, "at_18_percent_not_fully_relaxed": {"radius_to_the_nearest_nucleus_A": 2.8, "that_atom's_first_distance_from_a_boundary_A": 1}}, "largest_sideways_slip_between_neighbours_A": {"at_the_highest_stress": 0.1, "at_18_percent_not_fully_relaxed": 1.9}}}, "the_boundary_with_S": {"strain_percent_and_stress_GPa": {"r²SCAN": [[0.0, -0.9], [3.0, 4.4], [6.0, 8.7], [9.0, 11.4], [10.5, 11.9], [11.25, 8.4, "not fully relaxed"], [12.0, 7.9, "not fully relaxed"], [15.0, 9.8], [18.0, 10.8], [21.0, 7.8, "not fully relaxed"]], "PBEsol": [[0.0, -0.3], [3.0, 5.2], [6.0, 9.5], [9.0, 12.5], [10.5, 13.2], [11.25, 13.4], [12.0, 11.1], [15.0, 10.3], [18.0, 11.4], [21.0, 8.4, "not fully relaxed"]], "RPBE": [[0.0, -0.6], [3.0, 3.4], [6.0, 6.3], [9.0, 8.1], [10.5, 8.6], [11.25, 6.2, "not fully relaxed"], [12.0, 5.9], [15.0, 8.2], [16.5, 9.2], [17.25, 6.7, "not fully relaxed"], [18.0, 6.1], [21.0, 6.8, "not fully relaxed"], [24.0, 5.3, "not fully relaxed"]]}, "last_stress_before_it_first_gave_way_GPa": {"RPBE": 8.6}, "strength_GPa": {"r²SCAN": 11.9, "PBEsol": 13.4, "RPBE": 9.2}, "r²SCAN_at_the_highest_stress": {"mean_sideways_stress_GPa": 6.9, "shear_stress_on_the_plane_GPa": 0.3}, "r²SCAN_structures": {"most_stretched_bond": {"atoms": "Cu–S", "length_A": {"at_0_percent": 2.47, "at_the_highest_stress": 3.29}, "its_nearer_atom_from_a_boundary_A": 0.5}, "roomiest_hole": {"at_0_percent": {"radius_to_the_nearest_nucleus_A": 1.9, "that_atom's_first_distance_from_a_boundary_A": 1}, "at_the_highest_stress": {"radius_to_the_nearest_nucleus_A": 2.2, "that_atom's_first_distance_from_a_boundary_A": 2}, "at_21_percent_not_fully_relaxed": {"radius_to_the_nearest_nucleus_A": 3.0, "that_atom's_first_distance_from_a_boundary_A": 2}}, "largest_sideways_slip_between_neighbours_A": {"at_the_highest_stress": 0.2, "at_21_percent_not_fully_relaxed": 3.5}}}, "result": {"strength_GPa": {"r²SCAN": 11.9, "PBEsol": 13.4, "RPBE": 9.2}, "change_from_the_clean_boundary_percent": {"r²SCAN": -22.3, "PBEsol": -19.3, "RPBE": -22.5}, "agreement": "The methods span 31% of the highest strength. In r²SCAN, PBEsol and RPBE it's weaker than the clean boundary. In RPBE a boundary rearranged before its highest stress, so that comparison is less sure."}, "structure": {"about": "The bicrystal at its highest stress, relaxed in r²SCAN, in Cartesian Å. Its boundaries began near 0.5 and 0.0 of its height.", "cell": [[5.067, 0.0, 0.0], [2.533, 7.6, 0.0], [0.0, 0.0, 26.956]], "atoms": ["Cu 1.27 2.78 1.39", "Cu 5.07 4.97 1.78", "Cu 6.32 7.07 2.58", "Cu 5.06 1.60 3.41", "Cu 6.33 3.77 3.83", "Cu 5.06 5.90 4.41", "Cu 1.27 0.35 5.24", "Cu 5.06 2.53 5.77", "Cu 6.33 4.68 6.34", "Cu 5.06 6.73 7.13", "Cu 1.27 1.27 7.70", "Cu 5.07 3.45 8.23", "Cu 6.34 5.51 9.01", "Cu 5.08 7.63 9.64", "Cu 1.27 2.20 10.06", "Cu 5.06 4.33 10.89", "Cu 6.34 6.52 11.64", "Cu 5.07 1.02 12.08", "Cu 5.07 6.90 14.03", "Cu 6.35 4.84 14.93", "Cu 5.05 2.69 15.48", "Cu 1.28 0.53 16.02", "Cu 5.08 6.07 16.76", "Cu 1.28 3.89 17.37", "Cu 5.08 1.72 17.94", "Cu 6.34 7.25 18.67", "Cu 5.08 5.10 19.25", "Cu 1.27 2.95 19.86", "Cu 5.08 0.86 20.57", "Cu 6.34 6.31 21.16", "Cu 5.07 4.17 21.75", "Cu 1.27 2.08 22.49", "Cu 5.07 -0.08 23.06", "Cu 6.34 5.34 23.66", "Cu 5.07 3.27 24.40", "Cu 1.29 1.11 24.94", "Cu 5.07 6.54 25.49", "Cu 6.33 4.49 26.40", "Cu 2.55 0.67 0.38", "Cu 3.78 2.79 1.39", "Cu 2.53 4.89 1.83", "Cu 3.81 7.07 2.58", "Cu 2.53 1.58 3.35", "Cu 3.79 3.77 3.83", "Cu 2.53 5.89 4.46", "Cu 3.79 0.35 5.24", "Cu 2.53 2.53 5.77", "Cu 3.80 4.68 6.34", "Cu 2.54 6.72 7.13", "Cu 3.80 1.28 7.70", "Cu 2.54 3.45 8.23", "Cu 3.80 5.50 9.06", "Cu 2.53 7.63 9.64", "Cu 3.81 2.22 10.11", "Cu 2.55 4.33 10.89", "Cu 3.80 6.43 11.69", "Cu 2.55 1.01 12.08", "Cu 3.79 3.13 13.09", "Cu 2.54 6.91 14.03", "Cu 3.81 4.87 14.94", "Cu 2.57 2.69 15.49", "Cu 3.81 0.52 15.99", "Cu 2.54 6.07 16.77", "Cu 3.81 3.90 17.39", "Cu 2.54 1.72 17.95", "Cu 3.81 7.23 18.67", "Cu 2.54 5.10 19.26", "Cu 3.81 2.95 19.85", "Cu 2.54 0.86 20.57", "Cu 3.80 6.30 21.17", "Cu 2.54 4.16 21.75", "Cu 3.80 2.08 22.48", "Cu 2.54 -0.10 23.04", "Cu 3.80 5.33 23.67", "Cu 2.54 3.28 24.44", "Cu 3.78 1.11 24.94", "Cu 2.53 6.56 25.49", "Cu 3.80 4.50 26.40", "S 1.30 3.01 12.49", "S 5.04 0.80 0.98"]}, "notes_on_the_results": {"doubts": ["At its highest point in RPBE the fixed cell also bears a shear stress, of up to 10% of its strength, so grains that were free to slide might give another value.", "In RPBE, the boundary with S has a step that didn't converge, so its highest stress is less sure.", "In RPBE, the boundary with S gave way in part before its highest stress, so that is a rearranged structure's, and may depend much on the steps and the shaking."]}, "run_times": ["r²SCAN stresses of the perfect crystal, for its lattice, in VASP (1 atoms): 138 s on 16 vCPUs (AMD EPYC).", "PBEsol stresses of the perfect crystal, for its lattice, in VASP (1 atoms): 50 s on 16 vCPUs (AMD EPYC).", "RPBE stresses of the perfect crystal, for its lattice, in VASP (1 atoms): 86 s on 16 vCPUs (AMD EPYC).", "r²SCAN relaxation in VASP, 19 runs (80 atoms): 3,296 to 29,564 s each on 32 vCPUs (AMD EPYC, Intel Xeon).", "PBEsol relaxation in VASP, 20 runs (80 atoms): 1,415 to 15,603 s each on 32 vCPUs (AMD EPYC, Intel Xeon).", "RPBE relaxation in VASP, 23 runs (80 atoms): 1,489 to 29,641 s each on 32 vCPUs (AMD EPYC, Intel Xeon)."]}